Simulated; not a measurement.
{"formula": "Nb9Mo", "space_group": "P2_1/m", "property": "plasma frequency and Fermi velocity", "method": {"name": "r²SCAN", "program": "The DFT code and BoltzTraP2 26.3.1", "known_error": "In our tests on 28 metals, its plasma frequencies missed the measured ones by 13% in the median and were mostly too high, most of all in the magnets Fe and FeSn, at 1.7 and 2.6 times the measured."}, "notes": ["The sums over the Fermi surface are at 300 K, without spin–orbit coupling. The plasma frequency is Drude's, unscreened. All electrons are taken to have one mean free path λ, which isn't calculated. Correlations that make electrons heavier are left out."], "caution": "Some of these results are doubtful; see the notes after them.", "structure": {"cell": {"a": 8.002, "b": 4.638, "c": 9.911, "beta": 105.29}, "sites": [["Nb", "2e", 0.0475, 0.25, 0.3987], ["Nb", "2e", 0.1544, 0.25, 0.6956], ["Nb", "2e", 0.2511, 0.25, 0.0022], ["Nb", "2e", 0.3559, 0.25, 0.3077], ["Nb", "2e", 0.5484, 0.25, 0.8928], ["Nb", "2e", 0.6502, 0.25, 0.198], ["Nb", "2e", 0.7424, 0.25, 0.5008], ["Nb", "2e", 0.8524, 0.25, 0.8009], ["Nb", "2e", 0.9498, 0.25, 0.1013], ["Mo", "2e", 0.4496, 0.25, 0.5994]], "relaxed_in": "r²SCAN", "starting_structure": "a guess, made by putting other elements into another crystal's structure, and relaxing or resizing it with learned potentials"}, "values": {"plasma_frequency_eV": 5.42, "rms_fermi_velocity_1e5_m_per_s": 4.0, "resistivity_times_mean_free_path_1e-16_ohm_m2": 7.52, "lowest_plasma_frequency_eV": 5.27, "highest_plasma_frequency_eV": 5.55, "resistivity_times_mean_free_path_along_best_axis_1e-16_ohm_m2": 7.23, "resistivity_times_mean_free_path_along_worst_axis_1e-16_ohm_m2": 7.74}, "ground_state": {"method": "r²SCAN", "program": "dft", "energy_above_hull_meV_per_atom": 5, "magnetic_order": "none"}, "notes_on_the_results": {"notes": ["The plasma frequency is 5.55 eV at 6° from the normal to the ab plane, 5.43 at 6° from a and 5.27 along b, with a root mean square of 5.42. On their own k-mesh, these sums have 1.25 states per eV and atom at the Fermi level.", "The resistivity times λ is 7.23 × 10⁻¹⁶ Ω m² at 20° from a, 7.61 along b and 7.74 at 9° from [101], with a harmonic mean of 7.52.", "These figures aren't quite converged: between the two densest k-meshes that were used, the lowest, the middle and the highest plasma frequency differ by 0.35, 0.30 and 0.26 eV, and their root mean square by 6%.", "A check of the slopes at some points suggests that the interpolation makes the plasma frequency about 4% too low."]}, "run_times": {"this_property": ["r²SCAN single point with band energies, 29 runs (20 atoms, 120 k-points): from 18 s (bands at 63 k-points) to 3.8 min (bands at 671 k-points) on 16 vCPUs, summing to 34 min.", "BoltzTraP2, band interpolation and Boltzmann transport, 4 runs (20 atoms): from 4 s (22 bands, 63 irreducible k-points) to 13 s (24 bands, 1,199 irreducible k-points) on 4 vCPUs (AMD EPYC), summing to 30 s.", "BoltzTraP2, band interpolation and Boltzmann transport, 2 runs (20 atoms, 24 bands): 44 s (3,321 irreducible k-points) and 4.5 min (9,389 irreducible k-points) on 32 vCPUs (AMD EPYC).", "Together these used 12 vCPU-hours."]}}